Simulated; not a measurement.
{"reaction": "Nb(CH3O)5 + HI → Nb(CH3O)4I + CH3OH", "what": "Protolysis in the gas: the I of HI takes the place of CH3O on Nb, and that leaves with its H.", "about": "One reaction of two uncharged molecules in the gas. The first is a precursor for atomic layer or chemical vapour deposition, a fragment of one or the product of its earlier exchanges, and the other a co-reactant, etchant, by-product or radical that it may meet. Such reactions run where doses overlap, and are only analogues of those on a surface. The reaction was listed by rule, so the same pair may react faster in another way, and its molecules may never have been made. Each is taken as a monomer, though some, such as BH3 and many of Al's, dimerise. Formulas show which atoms are joined, and no multiple bonds.", "method": {"program": "PySCF 2.15.1, in Gaussian basis sets with density fitting. Elements beyond Kr have scalar-relativistic core potentials, and lighter ones no relativity.", "search": "The learned potential OrbMol-v2 searched each molecule's shapes, conformers and spins. It sought the path from random guesses with the bonds half made, and by drawing the free molecules together, and followed each saddle down on both sides. Isomers of one complex are taken to interconvert freely.", "structures": "The lowest few forms of each molecule and the lowest path's saddles were relaxed in ωB97X-D3(BJ), in def2-TZVP with def2-SVP on C and H. So were that path's intermediates, and the reactants' complex and the deepest one where the potential binds them by over 34 kJ/mol, in one whole spin. That functional also gave the harmonic vibrations (by finite differences), the dipoles, the Mayer bond orders and the Hirshfeld charges, whose free atoms are spherical, spin-restricted Hartree–Fock ones.", "energies": "Single points on those structures in def2-TZVPD, with no counterpoise correction. ωB97M-V is the main method, and each molecule has the spin that is lowest in it. Open shells are unrestricted, and so is a singlet saddle, pair's complex or molecule with a partly filled d shell, where ωB97X-D3(BJ) finds that lower. Those states were tested for stability only in that functional, from which the others start. The d⁰ molecules of Cr, Ru and Os were tested too, unless a doubt says otherwise, but are taken as open shells only where all four functionals prefer that by 8 kJ/mol or more, since exact exchange favours it. Other singlet molecules are restricted and untested. r²SCAN has no exact exchange, and usually puts barriers too low. Spin–orbit coupling is left out, but for the levels of free O, OH and halogen atoms, which are from separate first-order PBE0 runs in our DFT code.", "thermal_terms": "Ideal gases at 1 bar, of rigid rotors with unscaled harmonic vibrations, each in one conformer. The entropy of modes under about 100 cm⁻¹ is damped by Grimme's formula. All the methods share these terms.", "rates": "Transition-state theory from the free reactants over each saddle, with Eckart's tunnelling. That is in series with their meeting, as hard spheres 5 Å across, and with the products' parting, by detailed balance with such a meeting (or for a single product, with its falling apart at kT/h). They're forward rates, in the limit of high pressure, with any complex in a steady state. An error of 10 kJ/mol changes one eightfold at 300 °C. The shared entropies' error can be tenfold too, and isn't in the spread."}, "known_errors": ["Against measurements on small molecules, ωB97M-V missed three of our five marks. Its reaction enthalpies are off by 7 kJ/mol on average (8%) in 27 cases with no transition metal, which passed, and by 20 (24%) in 14 with one, which missed. Its 16 rates of abstraction are off threefold on average, which passed. Its 12 other rates are off twentyfold, and their changes between like cases by 106%, which missed. The worst are its only two of transition metals: Ti(NMe2)4 with NH3 is ten million times too slow, for no known reason, and Fe(CO)4 with H2, which changes spin, 20,000 times too fast. Its 20 activation energies are off by 7 kJ/mol (42%), which missed. In that order CCSD(T), which lacks that Ti case, is off by 6%, 16%, elevenfold, eightfold and 21%. Four more cases have no calculated rate. Nearly all the rates are of silanes and germanes, and none is of Mo, W, Ru, Rh or Ir, nor of an exchange between centres, a silylation, an addition to an oxo or a transfer of O.", "In 47 random cases with a rate, most of them small, a separate search from other random starts gave one over ten times higher in 1 (2%), by 300,000 times, and over ten times lower in 2.", "DFT refines only the potential's lowest saddle for a stage, unless that fails. "], "molecules": {"Nb(CH3O)5": {"spin": "singlet", "reacting_bonds": ["Nb–O 1.90 Å, order 0.96"], "charges_e": ["Nb +1.00"], "dipole_D": 1.19, "symmetry_number": 1}, "HI": {"spin": "singlet", "reacting_bonds": ["H–I 1.61 Å, order 0.99"], "dipole_D": 0.51, "symmetry_number": 1}, "Nb(CH3O)4I": {"spin": "singlet", "reacting_bonds": ["Nb–I 2.74 Å, order 0.89"], "charges_e": ["Nb +0.90"], "dipole_D": 2.8, "symmetry_number": 2}, "CH3OH": {"spin": "singlet", "reacting_bonds": ["H–O 0.96 Å, order 0.98"], "dipole_D": 1.78, "symmetry_number": 1}}, "reaction_enthalpy_at_298_K_kJ_mol": {"ωB97M-V": -27.8, "PW6B95-D3(BJ)": -36.8, "PBE0-D3(BJ)": -39.8, "r²SCAN-D4": -27.7, "range": "12.1 kJ/mol, 37% of their mean size", "signs": "agree"}, "of_which_zero_point_kJ_mol": 14.1, "reaction_entropy_at_298_K_J_mol_K": 9.3, "ωB97M-V_reaction_free_energy_at_1_bar_kJ_mol": {"100 °C": -31.3, "200 °C": -32.3, "300 °C": -33.1, "400 °C": -33.8}, "paths": [{"whole_spin": "singlet", "tries": 88, "path": "The lowest found. A lower one may exist.", "stages": [{"no_barrier": "On the potential the free reactants can fall together into the products' complex with no barrier. ωB97X-D3(BJ) single points at 20 places on that approach, from +4 to -134 kJ/mol over those molecules in their lowest spins, show none over 4 kJ/mol, though one between two of them wouldn't show, and that functional and basis tend to bind more than ωB97M-V does."}], "lowest_complexes_found": [{"what": "the products' complex", "enthalpy_over_the_free_reactants_at_298_K_kJ_mol": {"ωB97M-V": -96.9, "PW6B95-D3(BJ)": -98.7, "PBE0-D3(BJ)": -100.5, "r²SCAN-D4": -92.8, "range": "7.7 kJ/mol, 8% of their mean size", "signs": "agree"}, "entropy_at_298_K_J_mol_K": -154.5, "parting": ["Nb–O 2.36 Å, order 0.29", "H–I 2.66 Å, order 0.06"], "forming": ["Nb–I 2.85 Å, order 0.83", "H–O 0.97 Å, order 0.91"], "charge_on_the_first_reactants_atoms_e": 0.15}]}], "rates": {"no_saddle": "The methods enter only by the reaction's free energy, so their agreement says nothing of the rate's error.", "°C": [100, 200, 300, 400], "log10_rate_constant_cm3_per_molecule_and_s": {"hard spheres": [-9.6, -9.6, -9.5, -9.5]}, "ωB97M-V_log10_chance_per_collision": [0.0, 0.0, 0.0, 0.0], "ωB97M-V_limited_at_300_°C_by": "the reactants' meeting, so this is only a ceiling, and the need to line up can make the real rate far lower"}, "run_times": ["search over shapes, conformers and spins, with the learned potential OrbMol-v2 (26 atoms): 207 s on 16 vCPUs (AMD EPYC).", "ωB97X-D3(BJ) relaxations and vibrations, and single points in four functionals, in PySCF, 2 runs (22 to 26 atoms): 2,175 to 3,112 s each on 16 vCPUs (AMD EPYC).", "search over shapes, conformers and spins, with the learned potential OrbMol-v2, 3 runs (2 to 22 atoms): 7 to 63 s each on 4 vCPUs (AMD EPYC, Intel Xeon).", "ωB97X-D3(BJ) relaxations and vibrations, and single points in four functionals, in PySCF, 2 runs (2 to 6 atoms): 11 to 31 s each on 4 vCPUs (AMD EPYC).", "search for a reaction's path, with the learned potential OrbMol-v2 (28 atoms): 1,728 s on 16 vCPUs (AMD EPYC).", "ωB97X-D3(BJ) single points along a path, in PySCF (28 atoms): 1,175 s on 16 vCPUs (AMD EPYC).", "ωB97X-D3(BJ) relaxation of a complex, its vibrations, and single points in four functionals, in PySCF (28 atoms): 6,027 s on 16 vCPUs (AMD EPYC)."]}